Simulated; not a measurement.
{"formula": "Ba3ZnPtO6", "space_group": "R-3c", "property": "phonon spectrum", "method": {"name": "harmonic phonons by finite displacements in r²SCAN", "program": "The DFT code for the forces and phonopy 4.13 for the interpolation, with our own scripts for the force constants and sums", "known_error": "In our tests of r²SCAN on insulators without moments, the highest optical frequency at Γ, without any longitudinal shift, was typically 1.3% from the measured one (91 crystals) and the entropy at 298 K 1.2% (62), with nine in ten within about 6 and 4%, but one soft polar mode was 30% too low."}, "notes": ["The force constants are from frozen waves at 4 distinct wavevectors, on a superlattice that is at least 13 Å across.", "The LO–TO splitting is from Born charges and ε∞ found by perturbation theory with r²SCAN.", "The optical frequencies at Γ are without the shift of the longitudinal modes.", "The sums over the modes are given whether or not the crystal survives to each temperature, and leave out anharmonicity and thermal expansion.", "An instability between the calculated wavevectors could be missed, as could a weak one to a uniform strain.", "The Debye temperature is that of a Debye spectrum with the same mean frequency, and can lie far from the usual one, which rests on the sound waves.", "The dispersion's lines are in the reciprocal axes of the conventional cell, and run from Γ up to the wave that doubles the primitive cell. A point with * is interpolated, which is least sure for the lowest branches, and can make a real mode imaginary. At ζ = 0 the longitudinal modes have their shift for that direction.", "Wavevectors q are in the reciprocal axes of the conventional cell.", "The values leave out spin–orbit coupling.", "The remaining notes are on the crystal's structure and ground state.", "In our tests on compounds of Rh, Ir, Pd, Pt or Au with oxygen or a halogen, the gap in r²SCAN was typically 30 to 50% narrower than HSE06's, which may itself be too wide.", "With spin–orbit coupling a gap in r²SCAN is usually too narrow, so it needn't be nearer the real one than the gap without."], "caution": "Some of these results are doubtful; see the notes after them.", "structure": {"cell": {"a": 10.118, "c": 11.49}, "sites": [["Ba", "18e", 0.3621, 0, 0.25], ["Zn", "6a", 0, 0, 0.25], ["Pt", "6b", 0, 0, 0], ["O", "36f", 0.0161, 0.1619, 0.3856]], "relaxed_in": "r²SCAN", "starting_structure": "a guess, made by putting other elements into another crystal's structure, and relaxing or resizing it with learned potentials"}, "values": {"has_imaginary_modes": null, "highest_frequency_cm-1": 609, "optical_frequencies_at_gamma_cm-1": [85, 88, 88, 88, 88, 91, 91, 101, 103, 103, 110, 110, 118, 118, 127, 127, 130, 130, 137, 137, 141, 141, 148, 148, 167, 167, 170, 193, 193, 196, 205, 206, 210, 265, 265, 278, 290, 309, 309, 313, 328, 328, 355, 355, 364, 364, 379, 379, 380, 408, 455, 499, 499, 499, 530, 539, 539, 560, 560, 577, 577, 586, 597], "highest_longitudinal_frequency_at_gamma_cm-1": 609, "frequencies_at_zone_boundary_cm-1": {"q = (0, 1/2, 1)": [17, 55, 66, 74, 80, 80, 86, 86, 86, 94, 98, 99, 105, 106, 109, 114, 119, 124, 125, 125, 130, 131, 137, 139, 144, 151, 157, 160, 164, 168, 190, 194, 202, 207, 208, 226, 239, 271, 284, 296, 306, 310, 325, 329, 337, 352, 367, 372, 374, 374, 384, 389, 411, 441, 500, 504, 509, 536, 556, 557, 562, 579, 580, 586, 590, 603], "q = (1/2, 0, 1/2)": [56, 56, 65, 65, 85, 85, 89, 89, 96, 96, 99, 99, 107, 107, 112, 112, 116, 116, 121, 121, 140, 140, 143, 143, 150, 150, 159, 159, 164, 164, 168, 168, 202, 202, 219, 219, 282, 282, 288, 288, 299, 299, 333, 333, 348, 348, 353, 353, 376, 376, 381, 381, 435, 435, 514, 514, 516, 516, 546, 546, 570, 570, 586, 586, 596, 596], "q = (0, 0, 3/2)": [72, 72, 72, 72, 83, 83, 95, 95, 95, 95, 98, 98, 98, 98, 113, 113, 129, 129, 129, 129, 129, 129, 142, 142, 142, 142, 154, 154, 166, 166, 166, 166, 191, 191, 211, 211, 294, 294, 295, 295, 295, 295, 334, 334, 334, 334, 350, 350, 379, 379, 379, 379, 433, 433, 532, 532, 532, 532, 533, 533, 576, 576, 576, 576, 598, 598]}, "dispersion_cm-1": {"(ζ, 0, 0)": {"ζ = 0": [0, 0, 0, 85, 88, 88, 88, 88, 91, 91, 101, 103, 103, 110, 111, 118, 127, 127, 127, 130, 130, 137, 137, 141, 143, 148, 167, 167, 170, 189, 193, 193, 196, 205, 206, 210, 265, 266, 278, 290, 309, 313, 328, 328, 333, 355, 355, 364, 366, 379, 380, 399, 408, 455, 499, 499, 502, 530, 539, 560, 560, 577, 577, 586, 597, 609], "ζ = 3/4*": [34, 59, 66, 68, 74, 79, 86, 90, 90, 93, 96, 103, 106, 110, 112, 115, 117, 120, 124, 126, 128, 137, 137, 138, 142, 148, 150, 158, 169, 170, 187, 198, 203, 205, 209, 219, 247, 260, 284, 297, 306, 313, 328, 332, 344, 349, 360, 366, 374, 381, 384, 390, 409, 442, 505, 505, 509, 544, 555, 556, 560, 567, 580, 591, 591, 602], "ζ = 3/2": [17, 55, 66, 74, 80, 80, 86, 86, 86, 94, 98, 99, 105, 106, 109, 114, 119, 124, 125, 125, 130, 131, 137, 139, 144, 151, 157, 160, 164, 168, 190, 194, 202, 207, 208, 226, 239, 271, 284, 296, 306, 310, 325, 329, 337, 352, 367, 372, 374, 374, 384, 389, 411, 441, 500, 504, 509, 536, 556, 557, 562, 579, 580, 586, 590, 603]}, "(ζ, ζ, 0)": {"ζ = 0": [0, 0, 0, 85, 88, 88, 88, 88, 91, 91, 101, 103, 103, 110, 111, 118, 127, 127, 127, 130, 130, 137, 137, 141, 143, 148, 167, 167, 170, 189, 193, 193, 196, 205, 206, 210, 265, 266, 278, 290, 309, 313, 328, 328, 333, 355, 355, 364, 366, 379, 380, 399, 408, 455, 499, 499, 502, 530, 539, 560, 560, 577, 577, 586, 597, 609], "ζ = 1/3*": [24, 56, 66, 78, 78, 85, 85, 86, 95, 96, 97, 101, 103, 106, 109, 111, 116, 117, 123, 123, 133, 134, 137, 138, 146, 150, 156, 164, 168, 175, 194, 195, 201, 205, 208, 219, 246, 271, 285, 291, 304, 316, 327, 328, 338, 346, 361, 367, 376, 376, 386, 387, 411, 446, 500, 504, 508, 535, 551, 556, 560, 576, 579, 589, 594, 604], "ζ = 1/2": [17, 55, 66, 74, 80, 80, 86, 86, 86, 94, 98, 99, 105, 106, 109, 114, 119, 124, 125, 125, 130, 131, 137, 139, 144, 151, 157, 160, 164, 168, 190, 194, 202, 207, 208, 226, 239, 271, 284, 296, 306, 310, 325, 329, 337, 352, 367, 372, 374, 374, 384, 389, 411, 441, 500, 504, 509, 536, 556, 557, 562, 579, 580, 586, 590, 603]}, "(0, 0, ζ)": {"ζ = 0": [0, 0, 0, 85, 88, 88, 88, 88, 91, 93, 103, 103, 108, 110, 110, 118, 118, 127, 127, 130, 130, 137, 137, 141, 141, 148, 148, 167, 167, 170, 193, 193, 196, 206, 210, 256, 265, 265, 278, 290, 309, 309, 313, 328, 328, 355, 355, 364, 364, 379, 379, 404, 408, 455, 499, 499, 530, 539, 539, 560, 560, 577, 577, 586, 593, 597], "ζ = 3/4*": [40, 40, 62, 62, 78, 85, 87, 87, 91, 91, 101, 102, 111, 111, 114, 118, 118, 118, 126, 126, 128, 128, 140, 140, 146, 146, 148, 156, 156, 162, 187, 200, 200, 206, 212, 219, 262, 262, 279, 297, 300, 300, 337, 337, 358, 358, 361, 365, 365, 373, 384, 384, 422, 437, 506, 506, 511, 536, 536, 567, 567, 573, 583, 583, 594, 596], "ζ = 3/2": [72, 72, 72, 72, 83, 83, 95, 95, 95, 95, 98, 98, 98, 98, 113, 113, 129, 129, 129, 129, 129, 129, 142, 142, 142, 142, 154, 154, 166, 166, 166, 166, 191, 191, 211, 211, 294, 294, 295, 295, 295, 295, 334, 334, 334, 334, 350, 350, 379, 379, 379, 379, 433, 433, 532, 532, 532, 532, 533, 533, 576, 576, 576, 576, 598, 598]}}, "density_of_states": {"bin_width_cm-1": 40, "percent_of_modes": [1, 6, 19, 16, 7, 5, 2, 7, 7, 8, 2, 1, 4, 5, 8, 1]}, "mean_frequency_cm-1": 264, "mean_frequency_by_element_cm-1": {"Ba": 111, "Zn": 145, "Pt": 191, "O": 372}, "debye_temperature_of_the_mean_frequency_K": 506, "widest_gap_cm-1": 44, "branch_groups": [{"branches": 54, "range_cm-1": [0, 455], "kinetic_energy_percent": {"O": 46, "Ba": 33, "Zn": 11}}, {"branches": 12, "range_cm-1": [499, 609], "kinetic_energy_percent": {"O": 94}}], "zero_point_energy_meV_per_atom": 49.1, "vibrational_free_energy_meV_per_atom": {"50 K": 49, "100 K": 46, "200 K": 31, "298 K": 8, "600 K": -104, "1000 K": -309}, "vibrational_entropy_J_per_K_mol_atoms": {"50 K": 2.7, "100 K": 8.6, "200 K": 19.0, "298 K": 26.9, "600 K": 42.8, "1000 K": 55.2}, "isochoric_heat_capacity_J_per_K_mol_atoms": {"50 K": 5.6, "100 K": 11.7, "200 K": 18.2, "298 K": 21.1, "600 K": 23.8, "1000 K": 24.5}, "isochoric_specific_heat_at_298_K_J_per_g_K": 0.303, "mean_on_site_force_constant_N_per_m": {"Ba": 114, "Zn": 93, "Pt": 652, "O": 151}, "rms_displacement_along_one_axis_at_298_K_Å": null, "rms_displacement_along_one_axis_at_0_K_Å": null, "rms_displacement_by_axis_at_298_K_Å": null}, "ground_state": {"method": "r²SCAN", "program": "dft", "energy_above_hull_meV_per_atom": 0, "magnetic_order": "none"}, "notes_on_the_results": {"notes": ["The zone's boundary is listed only where a wave doubles the cell. The softest mode there has 51% of its kinetic energy on Ba and 49% on O. O moves furthest.", "A mode at Γ or on the zone's boundary is too soft, beside the calculation's noise, to be sure of its frequency or that it's real, so the displacements are unsettled and may be far off, and the sums at 50 to 200 K are less sure than the rest."]}, "run_times": {"this_property": ["r²SCAN single point (22 atoms, 4×4×4 k-mesh): 20 s on 4 vCPUs (AMD EPYC).", "r²SCAN single point, 56 runs: from 14 s (22 atoms, 4×4×4 k-mesh) to 36 s (44 atoms, 32 k-points) on 16 vCPUs (AMD EPYC), summing to 22 min.", "r²SCAN DFPT permittivity and Born charges with their ground state (22 atoms, 32 k-points, further k-points of its own for the field's response): 16 s on 16 vCPUs (AMD EPYC).", "phonopy, phonon spectrum and thermal properties from given force constants (22 atoms): 4 s on 4 vCPUs (AMD EPYC).", "phonopy, phonon density of states from given force constants (22 atoms): 3 s on 4 vCPUs (AMD EPYC).", "phonopy, phonon dispersion from given force constants (22 atoms): 2 s on 4 vCPUs (AMD EPYC).", "Together these used 6.1 vCPU-hours."]}}